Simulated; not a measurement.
{"series": "Competing phases: perovskite BaTiO₃ with 4 Ca for Ba in 8 formula units, made neutral, with its cations in a quasi-random order, stress-free", "what_changes": "what makes it neutral", "about": "These values are gathered from the members' own records, and the series may have further members that aren't given here. A pair of members is compared in the methods that have both. The methods disagree on it if two put it in opposite orders, each by more than any stated margin, and it's otherwise too close to tell if one is within that margin. Signs are counted likewise. A percentage is null where the mean size is within the margin. Agreement between methods doesn't show that they're right.", "quantities": [{"quantity": "its energy over the compounds into which it could split, in meV per formula unit", "methods_and_checks": ["DFT in VASP at 0 K, in small ordered cells, from structures that the learned potential PET-MAD proposed. Each functional has its own relaxations, but for HSE06, which is on the r²SCAN+rVV10 structures. For such cells it has no check against measurements. A doped cell is one arrangement in one shape of cell, either of which can decide the sign of a change."], "members": [{"member": "4 Hf for Ti", "note": "As the cell repeats, its added Ca and Hf atoms form an endless network of sites under 4 Å apart. ", "r²SCAN+rVV10": 194.9, "PBEsol": 182.9, "LDA": 207.0, "HSE06": 169.8}, {"member": "4 Zr for Ti", "note": "As the cell repeats, its added Ca and Zr atoms form an endless network of sites under 4 Å apart. ", "r²SCAN+rVV10": 190.7, "PBEsol": 176.2, "LDA": 203.1, "HSE06": 162.3}], "agreement": {"margin": 1.5, "all methods": {"on_each_member's_sign": {"agree": 2, "disagree": 0}, "on_each_pair's_order": {"agree": 1, "disagree": 0}}, "PBEsol against r²SCAN+rVV10": {"on_each_member's_sign": {"agree": 2, "disagree": 0}, "on_each_pair's_order": {"agree": 1, "disagree": 0}, "mean_difference": -13.2, "mean_absolute_difference_as_percent_of_the_mean_size": 6.9, "mean_absolute_difference_in_changes_between_members_as_percent_of_their_mean_size": 59.5}, "LDA against r²SCAN+rVV10": {"on_each_member's_sign": {"agree": 2, "disagree": 0}, "on_each_pair's_order": {"agree": 1, "disagree": 0}, "mean_difference": 12.2, "mean_absolute_difference_as_percent_of_the_mean_size": 6.4, "mean_absolute_difference_in_changes_between_members_as_percent_of_their_mean_size": 7.1}, "HSE06 against r²SCAN+rVV10": {"on_each_member's_sign": {"agree": 2, "disagree": 0}, "on_each_pair's_order": {"agree": 1, "disagree": 0}, "mean_difference": -26.7, "mean_absolute_difference_as_percent_of_the_mean_size": 13.9, "mean_absolute_difference_in_changes_between_members_as_percent_of_their_mean_size": 78.6}}}]}